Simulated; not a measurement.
{"property": "nucleation of a metal on a surface: a small cluster, flat against heaped", "metal": "Fe", "atoms": 4, "substrate": "monolayer WSe₂", "series": ["Fe clusters on monolayer WSe₂, by the number of atoms", "Clusters of 4 atoms on monolayer WSe₂, by the metal", "Clusters of 4 Fe atoms, by the substrate"], "slab": "It's one free-standing layer. Its cell has 48 atoms.", "method": "Plane-wave PAW DFT, with a dipole correction, a 2×2 k-mesh and 0.03 eV of Gaussian smearing, from which the energies are extrapolated to none. r²SCAN+rVV10 (cutoff 510 eV) chose the structures. PBEsol (420 eV) and rev-vdW-DF2 (420 eV) relaxed those again wherever they give a value, with no wider search. Each of these has its own lattice constant. HSE06+D3(BJ) (420 eV) gives single points on r²SCAN+rVV10's structures. In the DFT code each final energy had a search for lower electronic states with collinear spins, which doesn't try every magnetic order. There is no spin–orbit, zero-point or thermal term, and no vibrations were calculated. The free atom is in each method's lowest state, which needn't be the real atom's.", "search": "The learned potentials PET-MAD-S v1.6.0 and PET-OMat-S v1.0.0 (with D3) and a third one relaxed 450 random, grown and altered starts, and any that split or came within 4.3 Å of its periodic image was dropped. r²SCAN+rVV10 at 450 eV on a 1×1 k-mesh shifted off Γ began to relax 17 of their low structures, and went on with 4, of which 2 had the full settings. A potential also chose some of the relaxations' steps, but every structure here ends on DFT's own forces (at most 0.06 eV/Å, or 0.08 in the other relaxed methods).", "definitions": "A cluster is heaped if an atom sits on top of others, or stands over 1.2 Å above one and clearly further from the slab, so an upright one counts. Any other is called flat, and can be tilted, puckered or even three-dimensional. Either may be a saddle. One under which a bond of the slab has parted counts apart, as reacted. Reactions, alloying and defects weren't searched for. But for their difference, the energies are of the lower of flat and heaped, and a positive binding is a gain.", "known_errors": "This method missed our own marks against measurements. In r²SCAN+rVV10, dimers' binding on metals had a median error of 47% (0.09 eV; always guessing the measured median gives 34%), too strong in 6 of 14, with the right sign in 10 of 11 changes over 0.1 eV. Lone atoms' binding, nearly all on metals, had a median error of 26% (0.53 eV; always guessing the measured median gives 15%), too strong in 21 of 26, with the right sign in 48 of 62 changes over 0.1 eV. Whether the flat cluster of six is the lower gave the observed wetting in 50 of 59 pairs, and wrongly said 'wets' in 9 and 'does not wet' in 0, while guessing that metals alone are wetted gets 50. No nitride, silica or passivated face was among these. A search of twice the effort from another seed, on 25 random pairs of this sort, ended over 0.1 eV lower for 8 of 129 structures and as much higher for 1 (by at most 1.2 eV, or 11% of that one's binding against free atoms). It found 6 forms that the first hadn't, and missed 3. With a denser mesh (and a metal one layer thicker) or a wider sheet, the binding per atom of 12 clusters of four against free atoms moved by at most 0.09 eV (2%). Heaped less flat moved by at most 0.11 eV (10% of its mean size), but for one case whose new search missed the lowest heap, by 2.0 eV.", "doubts": ["Some of these results are doubtful; see the notes after them."], "note": "Its flat form's atoms differ in height by 1.2 Å, so that form isn't a level layer.", "energies_eV": {"heaped less flat, for the whole cluster (positive if flat is lower)": {"r²SCAN+rVV10": -0.39, "PBEsol": -0.72, "rev-vdW-DF2": -0.67, "HSE06+D3(BJ)": -0.3}, "binding per atom, against lone adatoms": {"r²SCAN+rVV10": 1.08, "rev-vdW-DF2": 1.16}, "binding of the last atom, against a lone adatom": {"r²SCAN+rVV10": 1.97, "PBEsol": 2.02, "rev-vdW-DF2": 2.03}, "energy per atom over the bulk metal": {"r²SCAN+rVV10": 2.53, "PBEsol": 2.47, "rev-vdW-DF2": 2.33}, "binding per atom, against free atoms": {"r²SCAN+rVV10": 2.35, "PBEsol": 3.19, "rev-vdW-DF2": 2.7, "HSE06+D3(BJ)": 1.55}, "binding against two clusters, of 2 and 2 atoms": {"r²SCAN+rVV10": 2.72, "PBEsol": 3.21, "rev-vdW-DF2": 2.94, "HSE06+D3(BJ)": 1.85}}, "agreement_on_the_sign": {"heaped less flat, for the whole cluster (positive if flat is lower)": "all 4 methods agree", "binding per atom, against lone adatoms": "all 4 methods agree"}, "structures_in_r²SCAN+rVV10": {"surface_cell_ang": [[13.2, 0.0], [6.6, 11.43]], "flat": {"shape": "planar", "raised_atoms": 0, "distances_between_neighbours_ang": [2.29, 2.3, 2.3, 2.3, 2.32], "each_atom's_nearest_in_the_slab_ang": ["Se 2.50", "Se 2.57", "Se 2.34, Se 2.35, Se 2.36", "Se 2.53"], "heights_over_the_clean_slab's_highest_atom_but_H_ang": [2.46, 2.53, 1.28, 2.5], "largest_move_of_a_slab_atom_but_H_ang": 0.15, "bader_charge_e": 0.85, "atoms'_Hirshfeld_moments_muB": [3.3, 3.2, 2.5, 3.1], "moment_of_the_cell_muB": 12.0, "highest_filled_and_lowest_empty_level_on_the_mesh_from_the_vacuum_eV": [-4.08, -3.66], "binding_within_the_cluster_lifted_off_and_frozen_eV": 6.82, "binding_of_that_frozen_cluster_to_the_slab_eV": 2.22, "distance_to_its_periodic_image_ang": 10.3, "atoms_from_its_middle_ang": ["Fe -0.01 1.87 0.27", "Fe 1.16 -0.10 0.34", "Fe 0.02 -1.66 -0.91", "Fe -1.16 -0.11 0.31"], "nearest_slab_atoms_ang": ["Se 1.77 -0.64 -2.10", "Se -1.74 -0.64 -2.10", "Se 0.02 -3.66 -2.16", "Se 0.02 2.17 -2.21", "W 0.02 -1.64 -3.79"]}, "heaped": {"shape": "three-dimensional", "raised_atoms": 1, "distances_between_neighbours_ang": [2.26, 2.27, 2.32, 2.34, 2.34, 2.36], "each_atom's_nearest_in_the_slab_ang": ["Se 2.64, Se 2.94", "Se 2.43", "Se 2.36, Se 2.37, Se 2.37", "Se 3.93"], "heights_over_the_clean_slab's_highest_atom_but_H_ang": [2.27, 2.43, 1.29, 3.55], "largest_move_of_a_slab_atom_but_H_ang": 0.14, "bader_charge_e": 0.75, "atoms'_Hirshfeld_moments_muB": [3.3, 3.0, 2.2, 3.3], "moment_of_the_cell_muB": 12.0, "highest_filled_and_lowest_empty_level_on_the_mesh_from_the_vacuum_eV": [-3.68, -3.35], "binding_within_the_cluster_lifted_off_and_frozen_eV": 7.61, "binding_of_that_frozen_cluster_to_the_slab_eV": 1.81, "distance_to_its_periodic_image_ang": 11.0, "atoms_from_its_middle_ang": ["Fe -1.44 0.18 -0.12", "Fe 0.30 -1.38 0.05", "Fe 0.65 0.55 -1.10", "Fe 0.49 0.65 1.16"], "nearest_slab_atoms_ang": ["Se -1.07 1.59 -2.32", "Se 2.40 1.57 -2.32", "Se 0.69 -1.47 -2.34", "W 0.68 0.58 -3.96", "Se -2.62 -1.33 -2.35"]}}, "states_in_HSE06+D3(BJ)": {"flat": {"moment_of_the_cell_muB": 12.0, "highest_filled_and_lowest_empty_level_on_the_mesh_from_the_vacuum_eV": [-3.93, -3.38]}, "heaped": {"moment_of_the_cell_muB": 12.0, "highest_filled_and_lowest_empty_level_on_the_mesh_from_the_vacuum_eV": [-3.58, -3.06]}, "clean slab": {"band_edges_from_the_vacuum_on_a_3x3_mesh_through_Gamma_eV": [-5.48, -3.44]}, "D3's_part_of_heaped_less_flat_which_can_jump_with_coordination_eV": 0.1}, "lone_adatom": {"binding_against_the_free_atom_eV": {"r²SCAN+rVV10": 1.28, "PBEsol": 2.13, "rev-vdW-DF2": 1.54}, "in_r²SCAN+rVV10": {"each_atom's_nearest_in_the_slab_ang": ["Se 2.25, Se 2.25, Se 2.25"], "heights_over_the_clean_slab's_highest_atom_but_H_ang": [1.01], "largest_move_of_a_slab_atom_but_H_ang": 0.19, "bader_charge_e": 0.52, "atoms'_Hirshfeld_moments_muB": [2.3], "moment_of_the_cell_muB": 2.0, "highest_filled_and_lowest_empty_level_on_the_mesh_from_the_vacuum_eV": [-4.3, -3.41]}}, "free_atom's_unpaired_electrons": {"r²SCAN+rVV10": 4.0, "PBEsol": 4.0, "rev-vdW-DF2": 4.0, "HSE06+D3(BJ)": 4.0}, "bulk_metal_cohesive_energy_eV": {"r²SCAN+rVV10": 4.88, "PBEsol": 5.66, "rev-vdW-DF2": 5.03}, "clean_slab_in_r²SCAN+rVV10": {"band_edges_from_the_vacuum_on_a_3x3_mesh_through_Gamma_eV": [-5.35, -3.64]}, "other_runs": "Those of the lone adatom, the clean slab and the other references are in this pair's record of two atoms, and each smaller cluster's in its own.", "notes_on_the_results": {"doubts": ["With 2 Fe a reacted structure lies lower in r²SCAN+rVV10, so the intact ones that the energies use are only metastable."]}, "run_times": ["relaxations with a learned potential, and not DFT, 5 runs (52 atoms): 1 to 12 s each on one shared H100.", "search for a cluster's structures on the learned potential PET-MAD-S v1.6.0 (52 atoms): 314 s on 8 vCPUs (AMD EPYC).", "search for a cluster's structures on the learned potential PET-OMat-S v1.0.0 (52 atoms): 258 s on 8 vCPUs (AMD EPYC).", "r²SCAN+rVV10 points of a first look at a cluster, in the DFT code, 9 runs (52 atoms): 184 to 372 s each on 8 vCPUs (AMD EPYC 9755, Intel Xeon).", "r²SCAN+rVV10 points of a first look at a cluster (first steps chosen on PET-MAD-S v1.6.0, corrected to them), in the DFT code, 4 runs (52 atoms): 269 to 350 s each on 8 vCPUs (AMD EPYC 9755, Intel Xeon).", "r²SCAN+rVV10 points of a first look at a cluster (first steps chosen on PET-OMat-S v1.0.0, corrected to them), in the DFT code, 4 runs (52 atoms): 218 to 459 s each on 8 vCPUs (AMD EPYC 9755, Intel Xeon).", "r²SCAN+rVV10 points that relax a cluster (first steps chosen on PET-OMat-S v1.0.0, corrected to them), in the DFT code, 2 runs (52 atoms): 265 to 838 s each on 8 vCPUs (AMD EPYC, Intel Xeon).", "r²SCAN+rVV10 points that relax a cluster (first steps chosen on PET-MAD-S v1.6.0, corrected to them), in the DFT code (52 atoms): 675 s on 8 vCPUs (Intel Xeon).", "r²SCAN+rVV10 points that relax a cluster, in the DFT code (52 atoms): 351 s on 8 vCPUs (AMD EPYC 9755).", "r²SCAN+rVV10 points that relax a cluster, with the search for lower states (first steps chosen on PET-OMat-S v1.0.0, corrected to them), in the DFT code (52 atoms): 1,107 s on 16 vCPUs (AMD EPYC).", "r²SCAN+rVV10 points that relax a cluster, with the search for lower states, in the DFT code (52 atoms): 1,366 s on 16 vCPUs (Intel Xeon 6975P-C).", "PBEsol points that relax a cluster, with the search for lower states (first steps chosen on PET-OMat-S v1.0.0, corrected to them), in the DFT code (52 atoms): 389 s on 16 vCPUs (AMD EPYC).", "rev-vdW-DF2 points that relax a cluster, with the search for lower states (first steps chosen on PET-OMat-S v1.0.0, corrected to them), in the DFT code (52 atoms): 477 s on 16 vCPUs (AMD EPYC).", "HSE06+D3(BJ) single point of a cluster on its slab, with the search for lower states, in the DFT code, 2 runs (52 atoms): 3,728 to 6,732 s each on 32 vCPUs (AMD EPYC, AMD EPYC 9755).", "r²SCAN+rVV10 single points of a cluster lifted off its slab, with the search for lower states, in the DFT code, 2 runs (4 atoms): 336 to 668 s each on 8 vCPUs (Intel Xeon).", "PBEsol points that relax a cluster, with the search for lower states, in the DFT code (52 atoms): 937 s on 16 vCPUs (Intel Xeon).", "rev-vdW-DF2 points that relax a cluster, with the search for lower states, in the DFT code (52 atoms): 431 s on 16 vCPUs (AMD EPYC)."]}